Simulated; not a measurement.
{"title": "Ordered monolayers of R–Si(OH)₃ (R = dodecyl) on hydroxylated monoclinic ZrO₂(-111), with 4.5 bridging OH per nm²", "method": "Plane-wave PAW DFT in VASP 6.6.1, at 0 K with no vibrations. rev-vdW-DF2 relaxed the structures, and r²SCAN+rVV10, optB88-vdW and BEEF-vdW are single points on those. The three vdW-DFs use VASP's recommended PAW datasets at 500 eV, and r²SCAN+rVV10 harder ones at 600 eV. The single points have real-space projectors, a dipole correction and on a metal a finer mesh of k-points than the relaxations. Smearing is Gaussian, of 0.15 eV on a metal and otherwise 0.03, and energies are extrapolated to none. At each density, rigid molecules with extended chains were packed from random starts, the learned potential PET-MAD-S with D3 relaxed and varied the best of those, and DFT relaxed the lowest few. The free molecule is the lowest of up to four conformers, with its chain extended.", "known_errors": "This kind of calculation missed our marks against measured monolayers, each of which was compared at its measured density, or else at the one with the lowest energy per molecule. For 33 layers the change of work function was off by 0.5 to 0.6 eV (69 to 87%, by the functional), mostly too negative, which is about as poor as guessing one value. Only 8 of those were measured from a clean face, and there rev-vdW-DF2 was off by 0.4 eV (56%). The tilts of 22 were off by 23° (109%), mostly too large. The thicknesses of 13 were off by 18%, and the densities of 18 by 19%, both mostly too small. The energies are unchecked. A second, harder search of 55 random layers found a packing over 0.1 eV lower for 3 of them, by up to 0.3 eV (16%). It moved their changes of work function, which depend strongly on the packing, by about 0.14 eV (12%) on average, and by up to 1.6 eV. Finer k-points moved 16 layers' energies by at most 0.02 eV (0.3% on average). The layer is a perfect crystal with at most three molecules in its cell, on a flat face. So small a cell can space the heads unevenly, which overstates a layer's crowding. A real layer has disordered chains, domains and pinholes, and may rebuild the face, as thiolates do on Cu, Ag and Au by binding adatoms. The search started from the stated form of the head, with acidic protons free to move, so another form may be lower. No barrier to forming the layer, or to its falling apart, was calculated. The energies leave out the entropy that a gas loses on binding, and any solvent, so they don't by themselves say which density forms. Its silanols aren't condensed with each other, as a real silane layer's partly are.", "face": {"name": "hydroxylated monoclinic ZrO₂(-111), with 4.5 bridging OH per nm²", "made": "The slab was cut from the bulk crystal, with 3 trilayers, of which the lowest is held. Water was split on it, at places that were sought with the learned potential PET-MAD and ranked in r²SCAN+rVV10. Its back has the same ending, which is held too. It keeps the lattice constants of r²SCAN+rVV10, and was relaxed again in each layer's own cell.", "caveat": "Every OH bridges two Zr, whereas half of those on the like face of HfO₂ are terminal, so the two differ in their sites as well as their cation."}, "molecule": {"formula": "C₁₂H₂₈O₃Si", "smiles": "O[Si](O)(O)CCCCCCCCCCCC", "R": "dodecyl"}, "equation": "O–H* + R–Si(OH)₃ → O–Si(OH)₂R* + H₂O", "notation": "* marks what is on the face, and a negative energy is downhill from the clean face and the gas. A tilt is from the face's normal, and the thickness runs from the clean face's highest atom to each molecule's highest, both other than H, and is averaged over the cell's molecules. The change of work function is that of the vacuum level over the face, against that under the slab. It leaves out band bending.", "layers": [{"molecules_per_nm²": 4.51, "area_per_molecule_Å²": 22.2, "molecules_in_the_cell": 2, "k_points": "3×3", "energy_of_the_equation_per_molecule_eV": {"rev-vdW-DF2": -1.92, "r²SCAN+rVV10": -2.02, "optB88-vdW": -2.39, "BEEF-vdW": -1.09}, "energy_per_area_in_rev-vdW-DF2_eV_per_nm²": -8.6, "change_of_work_function_eV": {"rev-vdW-DF2": 0.74, "r²SCAN+rVV10": 0.86, "optB88-vdW": 0.75, "BEEF-vdW": 0.79}, "tilt_of_each_tail_degrees": [40, 38], "thickness_Å": 13.6, "gauche_bonds_within_the_cell's_tails": 0, "each_molecule's_bonds_to_the_face_Å": ["Si–O 1.68", "Si–O 1.68, Si–O 1.91, O–Zr 2.24, O–Zr 2.29"], "packings_relaxed_with_the_potential": 80, "DFT's_other_packings_above_it_eV_per_molecule": [0.07, 0.17], "notes_on_the_results": {"doubts": ["One of the face's O has moved by 1.6 Å under the layer, and the values include that change of the face."]}}, {"molecules_per_nm²": 2.25, "area_per_molecule_Å²": 44.3, "molecules_in_the_cell": 1, "k_points": "3×3", "energy_of_the_equation_per_molecule_eV": {"rev-vdW-DF2": -2.32, "r²SCAN+rVV10": -2.43, "optB88-vdW": -2.77, "BEEF-vdW": -1.86}, "energy_per_area_in_rev-vdW-DF2_eV_per_nm²": -5.2, "change_of_work_function_eV": {"rev-vdW-DF2": -0.64, "r²SCAN+rVV10": -0.6, "optB88-vdW": -0.64, "BEEF-vdW": -0.6}, "tilt_of_each_tail_degrees": [66], "thickness_Å": 7.9, "gauche_bonds_within_the_cell's_tails": 0, "each_molecule's_bonds_to_the_face_Å": ["Si–O 1.64, O–Zr 2.21"], "packings_relaxed_with_the_potential": 80, "DFT's_other_packings_above_it_eV_per_molecule": [0.13, 0.35], "doubts": ["Some of these results are doubtful; see the notes after them."], "notes_on_the_results": {"doubts": ["Protons moved as it relaxed. In each cell the molecules have given 1 to the face, where by the equation they give none. The values are of the relaxed structure.", "Protons have made water of 1 of the face's own O in each cell, which stays in the layer.", "One of the face's O has moved by 0.9 Å under the layer, and the values include that change of the face."]}}], "between_the_densities": {"molecules_per_nm²_with_the_lowest_energy_per_molecule": {"rev-vdW-DF2": 2.25, "r²SCAN+rVV10": 2.25, "optB88-vdW": 2.25, "BEEF-vdW": 2.25}, "one_density_is_within_0.05_eV_of_the_lowest_in_every_method": true, "energy_of_each_added_molecule_eV": {"from 2.25 to 4.51 per nm²": {"rev-vdW-DF2": -1.5, "r²SCAN+rVV10": -1.6, "optB88-vdW": -2.0, "BEEF-vdW": -0.3}}, "note": "An added molecule's energy is a small difference between two layers, which magnifies their errors several times."}, "structure_of_one_layer": {"molecules_per_nm²": 4.51, "cell_Å": [[6.32, 3.705, 0.0], [-5.65, 3.705, 0.0], [0.0, 0.0, 48.0]], "atoms_Å": ["O -0.31 2.76 1.40 held", "H 0.14 2.00 1.00 held", "O -4.02 3.33 1.66 held", "H 1.79 6.41 1.13 held", "O 5.01 4.13 2.31 held", "O 2.50 4.40 2.56 held", "O -1.50 4.38 2.63 held", "Zr -2.29 2.35 2.65 held", "Zr 3.74 2.63 3.04 held", "Zr 0.57 3.81 3.10 held", "O 1.75 2.01 3.18 held", "Zr 0.50 0.40 3.40 held", "O 0.24 5.85 3.74 held", "O -0.66 2.23 4.03 held", "O -3.40 3.07 4.24 held", "O 3.79 2.99 4.99", "O 1.03 3.89 5.33", "O 0.24 0.31 5.55", "Zr -0.11 5.74 5.87", "O -1.40 4.16 6.10", "Zr -0.27 2.33 6.19", "Zr -3.35 3.54 6.28", "O -2.24 1.73 6.41", "Zr 2.79 3.84 6.60", "O 1.80 1.85 6.90", "O 1.63 5.69 7.11", "O 4.57 2.95 7.46", "O -0.25 2.67 8.25", "O -3.05 3.59 8.50", "O 2.46 3.75 8.71", "Zr 1.49 1.73 9.07", "O 0.23 0.15 9.50", "Zr 2.00 5.75 9.28", "Zr 4.52 3.27 9.50", "Zr -1.25 3.61 9.85", "O -2.30 1.63 10.04", "O 0.07 5.17 9.63", "O -2.35 5.41 10.08", "O 0.67 2.61 10.85", "O -1.91 3.27 11.77", "Si 1.02 2.17 12.43", "O 2.65 1.94 12.74", "O 0.44 0.61 12.65", "C 0.46 3.52 13.60", "C 0.55 3.43 15.14", "C -0.11 4.67 15.75", "C -0.16 4.76 17.28", "C -0.90 6.03 17.74", "C -1.00 6.22 19.26", "C -1.76 7.50 19.64", "C -1.87 7.73 21.15", "C -2.64 9.01 21.52", "C -2.76 9.24 23.03", "C -3.53 10.51 23.39", "C -3.66 10.75 24.89", "H 3.04 1.08 12.41", "H -0.49 0.40 12.39", "H -0.59 3.72 13.33", "H 1.01 4.41 13.26", "H 1.61 3.35 15.46", "H 0.05 2.51 15.50", "H 0.40 5.57 15.36", "H -1.15 4.73 15.36", "H -0.67 3.86 17.70", "H 0.86 4.75 17.70", "H -0.40 6.91 17.29", "H -1.92 6.02 17.31", "H 0.02 6.25 19.70", "H -1.50 5.35 19.71", "H -1.26 8.37 19.17", "H -2.77 7.47 19.20", "H -0.85 7.78 21.59", "H -2.36 6.86 21.62", "H -2.14 9.88 21.05", "H -3.65 8.97 21.07", "H -3.26 8.37 23.49", "H -1.75 9.27 23.48", "H -4.53 10.47 22.93", "H -3.03 11.38 22.92", "H -4.21 11.68 25.10", "H -2.67 10.83 25.37", "H -4.20 9.92 25.38", "Si -2.59 1.75 11.93", "O -2.05 0.04 11.73", "O -4.25 2.00 11.52", "C -2.60 1.54 13.82", "C -3.22 2.69 14.60", "C -3.15 2.57 16.12", "C -3.83 3.78 16.75", "C -3.84 3.82 18.27", "C -4.57 5.07 18.77", "C -4.64 5.21 20.28", "C -5.39 6.47 20.72", "C -5.49 6.65 22.23", "C -6.25 7.92 22.62", "C -6.36 8.13 24.13", "C -7.12 9.40 24.51", "H -2.58 -0.64 12.27", "H -4.64 2.78 12.01", "H -1.55 1.40 14.14", "H -3.10 0.59 14.07", "H -4.28 2.80 14.32", "H -2.75 3.64 14.31", "H -3.63 1.63 16.45", "H -2.09 2.51 16.44", "H -3.34 4.70 16.36", "H -4.87 3.83 16.38", "H -4.33 2.92 18.67", "H -2.81 3.81 18.66", "H -5.60 5.07 18.35", "H -4.08 5.97 18.34", "H -5.13 4.32 20.72", "H -3.61 5.23 20.70", "H -6.41 6.45 20.28", "H -4.90 7.36 20.27", "H -5.99 5.77 22.68", "H -4.47 6.68 22.66", "H -5.75 8.80 22.17", "H -7.26 7.89 22.18", "H -5.34 8.16 24.57", "H -6.85 7.25 24.59", "H -7.18 9.53 25.60", "H -8.15 9.37 24.12", "H -6.64 10.29 24.10"]}, "run_times": ["rev-vdW-DF2 relaxation of a molecule in VASP, with the learned potential PET-MAD-S choosing the steps (44 atoms): 542 s on 32 vCPUs (AMD EPYC).", "single points of a molecule in VASP, in rev-vdW-DF2, optB88-vdW, BEEF-vdW (44 atoms): 470 s on 32 vCPUs (AMD EPYC).", "single points of a molecule in VASP, in r²SCAN+rVV10 (44 atoms): 530 s on 32 vCPUs (AMD EPYC).", "rev-vdW-DF2 relaxation of a molecule in VASP, with the learned potential PET-MAD-S choosing the steps (3 atoms): 206 s on 8 vCPUs (AMD EPYC).", "single points of a molecule in VASP, in rev-vdW-DF2, optB88-vdW, BEEF-vdW (3 atoms): 410 s on 8 vCPUs (AMD EPYC).", "single points of a molecule in VASP, in r²SCAN+rVV10 (3 atoms): 295 s on 8 vCPUs (AMD EPYC).", "search over packings with the learned potential PET-MAD-S and D3 (124 atoms): 928 s on 32 vCPUs (Intel Xeon).", "rev-vdW-DF2 relaxation in VASP, with the learned potential PET-MAD-S choosing the steps, 6 runs (83 to 124 atoms): 607 to 3,567 s each on 32 vCPUs (AMD EPYC, Intel Xeon).", "rev-vdW-DF2 relaxation in VASP, with the learned potential PET-MAD-S choosing the steps, 3 runs (42 atoms): 925 to 1,509 s each on 16 vCPUs (AMD EPYC, Intel Xeon).", "single points in VASP, in rev-vdW-DF2, optB88-vdW, BEEF-vdW, 2 runs (83 to 124 atoms): 674 to 1,298 s each on 32 vCPUs (AMD EPYC, Intel Xeon).", "single points in VASP, in r²SCAN+rVV10, 3 runs (42 to 124 atoms): 700 to 1,193 s each on 32 vCPUs (AMD EPYC).", "single points in VASP, in rev-vdW-DF2, with spin, 2 runs (83 to 124 atoms): 723 to 1,174 s each on 32 vCPUs (AMD EPYC).", "single points in VASP, in rev-vdW-DF2, optB88-vdW, BEEF-vdW (42 atoms): 961 s on 16 vCPUs (AMD EPYC).", "search over packings with the learned potential PET-MAD-S and D3 (83 atoms): 901 s on 16 vCPUs (AMD EPYC)."]}